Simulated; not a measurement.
{"material": "amorphous Si₇₆Y₁₃Ti₆La₅ oxide", "family": "silicate, aluminate and oxynitride glasses", "design": {"Al": 0, "Mg": 0, "Sr": 0, "La": 5, "Y": 13, "Sc": 0, "Ta": 0, "Ti": 6, "nitrogen": 0}, "nominal_atomic_percent": {"Si": 26.12, "Y": 4.47, "Ti": 2.06, "La": 1.72, "O": 65.64}, "method": "One small cell of this glass, which a learned potential quenched from the melt. r²SCAN in the DFT code relaxed the atoms without spin, in a cell whose volume the potential had set, and HSE06 was run on the result. A gap lies between a cell's highest filled and lowest empty levels at Γ, so tail and defect states count. The formation energy is from the elements' crystals and O₂ and N₂ molecules, with no correction. The quench is many orders of magnitude faster than any real melt's, and the glass has no hydrogen or pores, so a deposited film may be denser or lighter. This composition may crystallise or unmix when it is really melted.", "check_against_measurements": "None of these values has been checked against measurements.", "atoms_in_the_cell": {"La": 1, "O": 52, "Si": 21, "Ti": 2, "Y": 3}, "shows_crystalline_order": false, "formation_energy_ev_per_atom": -3.052, "r2scan_gap_ev": 4.228, "hse06_gap_ev": 5.59, "relaxation": {"converged": true, "steps": 9, "energy_change_ev": -0.136, "largest_force_left_ev_per_angstrom": 0.032}, "structure_from_the_learned_potential": {"cubic_cell_side_angstrom": 10.584, "positions_angstrom": {"La": [[4.918, 5.217, 3.512]], "O": [[10.172, 0.693, 1.328], [6.444, 10.424, 8.643], [1.725, 4.404, 0.153], [4.054, 8.631, 1.597], [4.182, 8.358, 7.643], [8.919, 5.52, 3.338], [1.941, 4.553, 8.11], [4.997, 6.204, 1.373], [9.998, 8.182, 7.831], [3.804, 10.555, 9.719], [4.077, 3.575, 6.561], [9.867, 8.835, 10.359], [6.357, 3.498, 5.282], [6.705, 8.14, 1.645], [0.686, 5.593, 4.603], [8.91, 4.753, 5.685], [2.717, 1.933, 0.524], [6.359, 9.335, 6.277], [6.734, 9.61, 3.73], [1.379, 7.568, 6.171], [7.452, 4.004, 9.896], [5.634, 1.34, 6.727], [5.275, 2.169, 10.386], [4.304, 1.88, 4.552], [9.036, 2.845, 2.485], [8.704, 6.518, 9.491], [3.614, 3.97, 1.929], [2.743, 0.172, 3.048], [8.081, 3.021, 7.234], [10.442, 1.696, 6.561], [4.289, 9.792, 4.808], [7.161, 0.177, 1.301], [9.094, 1.387, 8.967], [3.326, 2.333, 8.642], [3.282, 5.848, 5.339], [1.042, 9.072, 1.587], [2.256, 7.59, 3.656], [0.741, 6.602, 9.535], [10.103, 4.324, 9.177], [5.374, 7.931, 10.005], [9.169, 4.96, 0.946], [8.169, 0.533, 6.665], [9.004, 9.171, 2.288], [6.677, 5.412, 6.951], [1.056, 2.841, 2.23], [6.815, 4.316, 2.183], [10.517, 1.156, 3.948], [2.092, 0.739, 5.486], [4.419, 4.869, 8.8], [10.556, 9.757, 5.728], [9.487, 7.343, 5.321], [5.489, 7.363, 4.78]], "Si": [[9.976, 7.553, 9.333], [3.413, 3.828, 8.056], [6.681, 0.12, 7.039], [1.921, 6.626, 4.946], [10.475, 8.243, 6.283], [8.441, 4.377, 2.272], [9.656, 5.82, 4.736], [8.785, 4.932, 9.956], [7.395, 9.488, 2.241], [3.803, 1.559, 9.994], [5.29, 7.735, 1.018], [5.714, 8.963, 4.819], [9.045, 1.709, 7.408], [2.279, 3.318, 1.265], [1.003, 4.977, 9.397], [0.455, 0.693, 5.421], [10.143, 9.608, 1.212], [10.362, 1.868, 2.493], [3.371, 0.521, 4.501], [7.525, 4.222, 6.333], [5.103, 2.542, 5.808]], "Ti": [[4.873, 9.299, 8.925], [2.556, 9.008, 2.53]], "Y": [[7.42, 1.453, 10.239], [5.436, 4.387, 0.187], [4.812, 6.435, 6.91]]}}, "structure_relaxed_by_dft": {"cubic_cell_side_angstrom": 10.584, "positions_angstrom": {"La": [[4.895, 5.204, 3.475]], "O": [[10.17, 0.669, 1.37], [6.445, 10.418, 8.615], [1.746, 4.378, 0.114], [4.12, 8.665, 1.67], [4.259, 8.457, 7.668], [8.874, 5.529, 3.329], [1.948, 4.59, 8.074], [4.922, 6.183, 1.365], [9.988, 8.2, 7.839], [3.823, 0.006, 9.749], [4.075, 3.539, 6.569], [9.895, 8.85, 10.367], [6.339, 3.482, 5.261], [6.738, 7.997, 1.693], [0.666, 5.619, 4.569], [8.896, 4.746, 5.67], [2.75, 1.939, 0.59], [6.414, 9.318, 6.22], [6.715, 9.605, 3.665], [1.358, 7.557, 6.184], [7.475, 4.062, 9.846], [5.622, 1.299, 6.688], [5.276, 2.228, 10.356], [4.272, 1.887, 4.544], [9.018, 2.83, 2.522], [8.74, 6.536, 9.533], [3.539, 3.994, 2.01], [2.69, 0.15, 3.092], [8.049, 3.03, 7.238], [10.435, 1.705, 6.58], [4.304, 9.811, 4.802], [7.163, 0.008, 1.184], [9.075, 1.415, 8.973], [3.276, 2.374, 8.69], [3.266, 5.854, 5.355], [1.056, 9.049, 1.609], [2.279, 7.611, 3.701], [0.766, 6.613, 9.515], [10.123, 4.345, 9.153], [5.388, 7.915, 10.046], [9.222, 4.896, 0.941], [8.175, 0.546, 6.662], [9.025, 9.11, 2.294], [6.651, 5.43, 6.909], [1.016, 2.86, 2.217], [6.826, 4.313, 2.114], [10.537, 1.17, 3.974], [2.095, 0.728, 5.534], [4.418, 4.894, 8.756], [10.551, 9.753, 5.726], [9.468, 7.335, 5.343], [5.455, 7.379, 4.755]], "Si": [[10.005, 7.57, 9.34], [3.406, 3.84, 8.047], [6.689, 0.102, 7.011], [1.904, 6.627, 4.961], [10.461, 8.241, 6.29], [8.447, 4.369, 2.261], [9.632, 5.828, 4.722], [8.828, 4.943, 9.957], [7.414, 9.387, 2.208], [3.803, 1.594, 10.013], [5.285, 7.716, 1.063], [5.722, 8.972, 4.783], [9.032, 1.726, 7.414], [2.256, 3.327, 1.278], [1.022, 4.985, 9.373], [0.455, 0.696, 5.45], [10.163, 9.589, 1.235], [10.352, 1.862, 2.515], [3.353, 0.518, 4.52], [7.502, 4.231, 6.311], [5.096, 2.528, 5.798]], "Ti": [[4.902, 9.321, 9.008], [2.567, 8.993, 2.552]], "Y": [[7.395, 1.426, 10.238], [5.498, 4.438, 0.107], [4.807, 6.501, 6.884]]}}, "run_times": ["a learned potential's quench at 7 K/ps in LAMMPS, 4 melts to a run, 4 runs (399 to 401 atoms): 3,864 to 3,896 s each on 4 vCPUs (AMD EPYC).", "a learned potential's quench of 6 small cells in LAMMPS (79 atoms): 203 s on 4 vCPUs (AMD EPYC).", "r²SCAN relaxation, 6 runs (79 to 81 atoms): 48 to 97 s each on 16 vCPUs (AMD EPYC).", "r²SCAN single point, 6 runs (79 to 81 atoms): 7 to 12 s each on 16 vCPUs (AMD EPYC).", "HSE06 single point, 6 runs (79 to 81 atoms): 14 to 25 s each on 16 vCPUs (AMD EPYC)."]}